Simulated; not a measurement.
{"material": "F-43m TiNiSn(110) on F-43m GaSb(110)", "family": "junctions of semiconductors and insulators", "design": {"substrate": "GaSb", "film": "TiNiSn", "fit": 1}, "method": "One abrupt interface between two stoichiometric slabs in vacuum, at 0 K, with the film strained to the substrate. Indices are on the axes of each space group's standard setting. Each crystal was relaxed beforehand in r²SCAN+rVV10 in VASP. The learned potential PET-MAD ranked its faces and endings, and with D3 chose the arrangement, and but for magnetic metals and some other magnets set the film's thinning and inner displacements and each slab's far face, which DFT holds as they are. r²SCAN+rVV10 in our DFT code (PAW, 480 eV, dipole correction) relaxed up to 6 Å on each side of the interface, and the same atoms of each slab alone, for up to three pairs of endings. The values are those of the pair with the highest work of separation less the cost of its two cuts, which is the potential's less what the bare slabs gain in DFT. Band edges are those of the unstrained bulk crystals in HSE06, plus any spin–orbit shift from r²SCAN in VASP, lined up by the atoms' potentials in each slab's middle, and followed to the interface along any field there.", "check_against_measurements": {"summary": "The valence offsets were compared with published measurements on 103 pairs, whatever face was measured, and the conduction offsets on 40, many of them derived from measured gaps. They were 0.91 and 0.93 eV off (root mean square). Half of the valence offsets were within 0.38 eV, but 19 missed by over 1 eV, and the worst by 3.9 eV. Sorted afterwards, those with a face that is said to be made neutral by a partly filled plane, or with a warning of a field, did no better than predicting no change, and those with a gap of over 6 eV were about 1.2 eV off. The work and the dipole are unchecked. About a fifth of the library was added after this comparison: most of its magnets, ordered alloys and semimetals, every crystal of over 24 atoms, and those with Pr, Nd or a noble gas.", "properties": {"valence offset": {"bar": "missed, with a mean error in a change of 0.92 eV, against a bar of 0.35 and 1.76 for predicting no change", "least_change_taken_as_resolved": "0.95 eV"}, "conduction offset": {"bar": "missed, with a mean error in a change of 0.70 eV, against a bar of 0.35 and 1.42 for predicting no change", "least_change_taken_as_resolved": "0.95 eV"}}}, "known_limit": "Our DFT code often warns that a k-mesh, which is shifted off Γ, lacks the crystal's symmetry. For 107 bulk crystals with that warning, the HSE06 gaps were within 0.1 eV of VASP's. Its effect on the slabs is untested.", "warnings": ["Nothing tests how far the two crystals would react in time, or whether this interface could be grown. Other faces, endings or oxygen contents can give very different values."], "caution": "Some of these results are doubtful; see the notes after them.", "substrate": {"formula": "GaSb", "space_group": "F-43m", "lattice_lengths_A": [6.11, 6.11, 6.11], "face": "(110)", "cells_in_the_ending": 1, "outer_planes_before_relaxing": "GaSb, GaSb at 2.2 Å", "on_the_relaxed_bare_face": "each element's outermost atom lies at a depth of 0.0 Å for Sb and 0.8 Å for Ga", "hse06_gap_eV": 0.61, "r2scan_rvv10_gap_without_spin_orbit_coupling_eV": 0.49, "spin_orbit_coupling_included": true, "bare_ionisation_energy_eV": 4.57, "bare_electron_affinity_eV": 3.95}, "film": {"formula": "TiNiSn", "space_group": "F-43m", "lattice_lengths_A": [5.893, 5.893, 5.893], "face": "(110)", "cells_in_the_ending": 1, "outer_planes_before_relaxing": "TiNiSn, TiNiSn at 2.1 Å", "on_the_relaxed_bare_face": "each element's outermost atom lies at a depth of 0.0 Å for Sn, 0.2 Å for Ti and 0.3 Å for Ni", "note": "The lattice lengths are the unstrained crystal's, and the bare levels the strained film's.", "hse06_gap_eV": 0.6, "r2scan_rvv10_gap_without_spin_orbit_coupling_eV": 0.54, "spin_orbit_coupling_included": true, "bare_ionisation_energy_eV": 4.85, "bare_electron_affinity_eV": 4.26}, "fit": "1 cell of TiNiSn(110) on 1 of GaSb(110), with [1-10] along [1-10], in 26.4 Å² and 55 atoms; the film is strained by +3.7% and +3.7% in the plane and −2.7% along its normal", "values": {"valence_offset_eV": -0.2, "conduction_offset_eV": -0.22, "work_of_separation_J_per_m2": 2.47, "shortest_distance_across_A": 2.5, "interface_dipole_eV": 0.09, "alignment": "staggered (type II), with the lower conduction edge in TiNiSn and the higher valence edge in GaSb"}, "standard_errors": {}, "definitions": {"valence_offset_eV": "The film's valence edge less the substrate's.", "conduction_offset_eV": "The film's conduction edge less the substrate's.", "work_of_separation_J_per_m2": "The energy to part the interface into two relaxed slabs, with the film still strained.", "shortest_distance_across_A": "The shortest distance between an atom of the substrate and one of the film.", "interface_dipole_eV": "How far joining raises the film's levels against the substrate's, from where a common vacuum level puts them."}, "search": ["the learned potential PET-MAD, with D3's dispersion, relaxed 32 placings, and has a work of separation of 2.44 J/m² for this one", "GaSb ends, before relaxing and in one cell of its face, in GaSb, GaSb at 2.2 Å", "TiNiSn ends, before relaxing and in one cell of its face, in TiNiSn, TiNiSn at 2.1 Å"], "other_endings": [], "bonding": "shortest distance across 2.50 Å (Ni–Sb, the film's atom first); contacts within 1.17 times their covalent radii and 0.7 Å of both atoms' shortest: Ni–Sb 3.8 per nm² at 2.50 Å, Ti–Ga 3.8 per nm² at 2.67 Å, Sn–Ga 3.8 per nm² at 2.69 Å, Ti–Sb 7.6 per nm² at 3.00 Å", "structure": {"cell_A": [[4.32, 0.0, 0.0], [0.0, 6.11, 0.0], [0.0, 0.0, 57.6]], "symbols": "Ga Sb Ga Sb Ga Sb Ga Sb Ga Sb Ga Sb Ga Sb Ga Sb Ga Sb Ga Sb Ga Sb Ti Ni Sn Ti Ni Sn Ti Ni Sn Ti Ni Sn Ti Ni Sn Ti Ni Sn Ti Ni Sn Ti Ni Sn Ti Ni Sn Ti Ni Sn Ti Ni Sn", "substrate_atoms": 22, "positions_from_the_learned_potential_A": [[4.31, 0.46, 7.45], [2.15, 1.74, 6.67], [2.16, 3.03, 9.0], [0.0, 4.57, 9.13], [0.0, 0.01, 11.27], [2.16, 1.55, 11.24], [2.16, 3.05, 13.42], [0.0, 4.58, 13.42], [0.0, 0.0, 15.58], [2.16, 1.53, 15.58], [2.16, 3.05, 17.74], [0.0, 4.58, 17.74], [0.0, 0.0, 19.9], [2.16, 1.53, 19.9], [2.16, 3.05, 22.06], [0.0, 4.58, 22.06], [4.32, 0.01, 24.2], [2.16, 1.53, 24.23], [2.16, 3.04, 26.4], [0.0, 4.57, 26.34], [0.0, 5.97, 28.52], [2.17, 1.57, 28.6], [0.01, 1.52, 50.72], [2.17, 2.97, 50.74], [0.01, 4.4, 50.93], [2.17, 4.44, 48.88], [0.01, 6.0, 48.87], [2.17, 1.33, 48.82], [0.01, 1.38, 46.82], [2.17, 2.94, 46.83], [0.01, 4.4, 46.84], [2.17, 4.44, 44.82], [0.01, 5.99, 44.82], [2.17, 1.35, 44.82], [0.01, 1.39, 42.8], [2.17, 2.93, 42.8], [0.01, 4.41, 42.79], [2.17, 4.44, 40.77], [0.01, 5.99, 40.77], [2.17, 1.35, 40.77], [0.01, 1.39, 38.74], [2.17, 2.93, 38.74], [0.01, 4.41, 38.74], [2.17, 4.44, 36.72], [0.01, 5.99, 36.72], [2.17, 1.35, 36.71], [0.01, 1.39, 34.7], [2.17, 2.94, 34.71], [0.01, 4.41, 34.69], [2.17, 4.44, 32.67], [0.01, 6.0, 32.67], [2.17, 1.34, 32.7], [0.01, 1.44, 30.67], [2.17, 2.91, 30.71], [0.01, 4.38, 30.66]], "relaxed_positions_A": [[4.31, 0.46, 7.45], [2.15, 1.74, 6.67], [2.16, 3.03, 9.0], [0.0, 4.57, 9.13], [0.0, 0.01, 11.27], [2.16, 1.55, 11.24], [2.16, 3.05, 13.42], [0.0, 4.58, 13.42], [0.0, 0.0, 15.58], [2.16, 1.53, 15.58], [2.16, 3.05, 17.74], [0.0, 4.58, 17.74], [0.0, 0.0, 19.9], [2.16, 1.53, 19.9], [2.16, 3.05, 22.06], [0.0, 4.58, 22.06], [4.32, 0.02, 24.2], [2.16, 1.54, 24.23], [2.16, 3.04, 26.4], [0.0, 4.56, 26.33], [0.0, 5.97, 28.51], [2.16, 1.59, 28.61], [0.01, 1.53, 50.74], [2.17, 2.98, 50.76], [0.01, 4.41, 50.96], [2.17, 4.44, 48.9], [0.01, 6.0, 48.89], [2.17, 1.33, 48.84], [0.01, 1.39, 46.85], [2.17, 2.94, 46.85], [0.01, 4.41, 46.87], [2.17, 4.44, 44.84], [0.01, 5.99, 44.84], [2.17, 1.36, 44.84], [0.01, 1.39, 42.82], [2.17, 2.94, 42.82], [0.01, 4.41, 42.82], [2.17, 4.44, 40.79], [0.01, 5.99, 40.79], [2.17, 1.36, 40.79], [0.01, 1.39, 38.76], [2.17, 2.94, 38.76], [0.01, 4.41, 38.76], [2.17, 4.44, 36.74], [0.01, 5.99, 36.74], [2.17, 1.36, 36.74], [0.01, 1.4, 34.72], [2.17, 2.94, 34.72], [0.01, 4.41, 34.7], [2.17, 4.44, 32.67], [0.01, 6.0, 32.67], [2.17, 1.33, 32.72], [0.01, 1.42, 30.68], [2.17, 2.89, 30.74], [0.01, 4.37, 30.67]], "largest_force_eV_per_A": 0.023}, "notes_on_the_results": {"warnings": ["In the slab of TiNiSn, the elements' potentials have shifted from the bulk's by amounts that differ by 0.25 eV, and their mean places its edges.", "Alone, the slab of TiNiSn has states deep in its gap, as a face that isn't fully reconstructed does. Its bare levels, the dipole and the work may therefore be far from a real surface's, and so may the line-up where the crystals hardly bond."]}, "run_times": ["structure search with the learned potential PET-MAD and D3 (55 atoms): 141 s on 16 vCPUs (AMD EPYC).", "r²SCAN+rVV10 potentials and edges of a bulk crystal in our DFT code, 2 runs (2 to 3 atoms): 4 to 7 s each on 16 vCPUs (AMD EPYC).", "HSE06 band edges of a bulk crystal in our DFT code, 2 runs (2 to 3 atoms): 8 to 9 s each on 16 vCPUs (AMD EPYC, Intel Xeon).", "r²SCAN+rVV10 relaxation of a slab in our DFT code, 3 runs (22 to 55 atoms): 39 to 309 s each on 16 vCPUs (Intel Xeon).", "r²SCAN+rVV10 single point of a slab in our DFT code, 3 runs (22 to 55 atoms): 22 to 382 s each on 16 vCPUs (Intel Xeon)."]}